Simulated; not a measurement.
{"series": "Wet etching by H₃O⁺ (hydrolysis), with 6 further water molecules: MO₂(OH)–OMO₂OH", "what_changes": "the element M", "about": "These values are gathered from the members' own records, and the series may have further members that aren't given here. A pair of members is compared in the methods that have both. The methods disagree on it if two put it in opposite orders, each by more than any stated margin, and it's otherwise too close to tell if one is within that margin. Signs are counted likewise. A percentage is null where the mean size is within the margin. Agreement between methods doesn't show that they're right.", "quantities": [{"quantity": "the free-energy barrier at 25 °C, in kJ/mol, as the largest rise from the separate reactants, their complex or an intermediate", "methods_and_checks": ["Each cluster is a free molecule, whose name gives the bond that breaks after a dash, or as atoms 1 and 2 of its SMILES, and one step's rate isn't a film's etch rate. The functionals' values are def2-TZVPD single points by PySCF 2.15.1, in SMD water unless another continuum is named, on B3LYP-D4's structures, which a learned potential proposed, and with B3LYP-D4's vibrations. Any CCSD(T) is Psi4 1.11's DLPNO, with MP2's correction to the basis limit and ωB97M-V's solvation. The separate reactants are the cluster alone, and the etchant with its waters, each at 1 mol/L but for water, which is pure. Every method's barrier is along the path whose top is the lowest found by ωB97M-V, though it may start from a minimum beside that path, and every method's highest free energy is on that same path, which needn't be the lowest by the other methods. These calculations missed their check against measurements. ωB97M-V's barriers are 13 kJ/mol (17%) off on average for molecules in water, and order 49 of 53 clearly different pairs rightly, but its differences are about as far off as the measured ones are large. Against films' etch rates it's 27 kJ/mol (30%) off for Si, Ge and their compounds, and 44 (54%) too low for metals' oxides. It orders only 24 of 35 clear pairs of films rightly, and wrongly makes nitride faster than silica in dilute HF, and Ge slower than Si in H₂O₂.", "A metal starts with at most four neighbours here, fewer than it has in many solids, and so may react far more easily than its film. Its levels include its uptake of water, which is taken to be fast, so they aren't like for like with a nonmetal's. It can take up only the case's own few waters, which it shares with any second metal, so it may still have too few.", "Water's own path also runs in such a bath, so a barrier above water's doesn't mean that this etchant slows the step."], "members": [{"member": "MoO₂(OH)–OMoO₂OH", "note": "Hydrolysis.", "ωB97M-V": 38.2, "PBE0-D3(BJ)": 54.2, "r²SCAN-D4": 34.5, "LC-ωPBE-D3(BJ)": 38.6, "ωB97M-V in C-PCM": 47.1}, {"member": "WO₂(OH)–OWO₂OH", "note": "Hydrolysis.", "ωB97M-V": 49.1, "PBE0-D3(BJ)": 50.6, "r²SCAN-D4": 54.4, "LC-ωPBE-D3(BJ)": 52.6, "ωB97M-V in C-PCM": 64.2}], "agreement": {"margin": 4.0, "all methods": {"on_each_member's_sign": {"agree": 2, "disagree": 0}, "on_each_pair's_order": {"agree": 0, "disagree": 0, "too_close_to_tell": 1}}, "PBE0-D3(BJ) against ωB97M-V": {"on_each_member's_sign": {"agree": 2, "disagree": 0}, "on_each_pair's_order": {"agree": 0, "disagree": 0, "too_close_to_tell": 1}, "mean_difference": 8.75, "mean_absolute_difference_as_percent_of_the_mean_size": 20.0, "mean_absolute_difference_in_changes_between_members_as_percent_of_their_mean_size": 133.0}, "r²SCAN-D4 against ωB97M-V": {"on_each_member's_sign": {"agree": 2, "disagree": 0}, "on_each_pair's_order": {"agree": 1, "disagree": 0}, "mean_difference": 0.8, "mean_absolute_difference_as_percent_of_the_mean_size": 10.3, "mean_absolute_difference_in_changes_between_members_as_percent_of_their_mean_size": 82.6}, "LC-ωPBE-D3(BJ) against ωB97M-V": {"on_each_member's_sign": {"agree": 2, "disagree": 0}, "on_each_pair's_order": {"agree": 1, "disagree": 0}, "mean_difference": 1.95, "mean_absolute_difference_as_percent_of_the_mean_size": 4.5, "mean_absolute_difference_in_changes_between_members_as_percent_of_their_mean_size": 28.4}, "ωB97M-V in C-PCM against ωB97M-V": {"on_each_member's_sign": {"agree": 2, "disagree": 0}, "on_each_pair's_order": {"agree": 1, "disagree": 0}, "mean_difference": 12.0, "mean_absolute_difference_as_percent_of_the_mean_size": 27.5, "mean_absolute_difference_in_changes_between_members_as_percent_of_their_mean_size": 56.9}}}, {"quantity": "the path's highest free energy above the separate reactants at 25 °C, in kJ/mol", "methods_and_checks": ["Each cluster is a free molecule, whose name gives the bond that breaks after a dash, or as atoms 1 and 2 of its SMILES, and one step's rate isn't a film's etch rate. The functionals' values are def2-TZVPD single points by PySCF 2.15.1, in SMD water unless another continuum is named, on B3LYP-D4's structures, which a learned potential proposed, and with B3LYP-D4's vibrations. Any CCSD(T) is Psi4 1.11's DLPNO, with MP2's correction to the basis limit and ωB97M-V's solvation. The separate reactants are the cluster alone, and the etchant with its waters, each at 1 mol/L but for water, which is pure. Every method's barrier is along the path whose top is the lowest found by ωB97M-V, though it may start from a minimum beside that path, and every method's highest free energy is on that same path, which needn't be the lowest by the other methods. These calculations missed their check against measurements. ωB97M-V's barriers are 13 kJ/mol (17%) off on average for molecules in water, and order 49 of 53 clearly different pairs rightly, but its differences are about as far off as the measured ones are large. Against films' etch rates it's 27 kJ/mol (30%) off for Si, Ge and their compounds, and 44 (54%) too low for metals' oxides. It orders only 24 of 35 clear pairs of films rightly, and wrongly makes nitride faster than silica in dilute HF, and Ge slower than Si in H₂O₂.", "A metal starts with at most four neighbours here, fewer than it has in many solids, and so may react far more easily than its film. Its levels include its uptake of water, which is taken to be fast, so they aren't like for like with a nonmetal's. It can take up only the case's own few waters, which it shares with any second metal, so it may still have too few.", "Water's own path also runs in such a bath, so a barrier above water's doesn't mean that this etchant slows the step."], "members": [{"member": "MoO₂(OH)–OMoO₂OH", "ωB97M-V": 32.9, "PBE0-D3(BJ)": 54.2, "r²SCAN-D4": 29.5, "LC-ωPBE-D3(BJ)": 38.6, "ωB97M-V in C-PCM": 11.4}, {"member": "WO₂(OH)–OWO₂OH", "ωB97M-V": 0.7, "PBE0-D3(BJ)": 20.6, "r²SCAN-D4": 0.2, "LC-ωPBE-D3(BJ)": 3.3, "ωB97M-V in C-PCM": -23.7}], "agreement": {"margin": 4.0, "all methods": {"on_each_member's_sign": {"agree": 1, "disagree": 1}, "on_each_pair's_order": {"agree": 1, "disagree": 0}}, "PBE0-D3(BJ) against ωB97M-V": {"on_each_member's_sign": {"agree": 1, "disagree": 0, "too_close_to_tell": 1}, "on_each_pair's_order": {"agree": 1, "disagree": 0}, "mean_difference": 20.6, "mean_absolute_difference_as_percent_of_the_mean_size": 122.6, "mean_absolute_difference_in_changes_between_members_as_percent_of_their_mean_size": 4.3}, "r²SCAN-D4 against ωB97M-V": {"on_each_member's_sign": {"agree": 1, "disagree": 0, "too_close_to_tell": 1}, "on_each_pair's_order": {"agree": 1, "disagree": 0}, "mean_difference": -1.95, "mean_absolute_difference_as_percent_of_the_mean_size": 11.6, "mean_absolute_difference_in_changes_between_members_as_percent_of_their_mean_size": 9.0}, "LC-ωPBE-D3(BJ) against ωB97M-V": {"on_each_member's_sign": {"agree": 1, "disagree": 0, "too_close_to_tell": 1}, "on_each_pair's_order": {"agree": 1, "disagree": 0}, "mean_difference": 4.15, "mean_absolute_difference_as_percent_of_the_mean_size": 24.7, "mean_absolute_difference_in_changes_between_members_as_percent_of_their_mean_size": 9.6}, "ωB97M-V in C-PCM against ωB97M-V": {"on_each_member's_sign": {"agree": 1, "disagree": 0, "too_close_to_tell": 1}, "on_each_pair's_order": {"agree": 1, "disagree": 0}, "mean_difference": -22.9, "mean_absolute_difference_as_percent_of_the_mean_size": 136.6, "mean_absolute_difference_in_changes_between_members_as_percent_of_their_mean_size": 9.0}}}]}